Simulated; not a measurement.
{"formula": "AgS2IO8", "space_group": "C2/m", "property": "Bader charges", "method": {"name": "r²SCAN+rVV10, with Bader's analysis of the density", "program": "our DFT code", "known_error": "In our tests on over 100 crystals, our DFT code's and VASP's mean charges of an element differed by 0.01 e in the median, and by about 0.3 e at most, in perchlorates, where our DFT code's match a calculation with all the electrons."}, "notes": ["Sites are numbered by element in the order of the structure's list, and are given only where an element's atoms differ by 0.05 e or more.", "A Bader charge is not an oxidation state: in a salt it's usually smaller, and in an alloy it also counts how the atoms share the space.", "Our own script averages the atoms' charges, and gives any maximum of the density on a bond between two like atoms of a non-metal or metalloid to those atoms.", "The values leave out spin–orbit coupling.", "The remaining notes are on the crystal's structure and ground state.", "r²SCAN+rVV10 puts Cu's and Ag's filled d levels too high, so such a compound's gap is typically 0.8 to 1.5 eV too narrow, and can close.", "With spin–orbit coupling a gap in r²SCAN+rVV10 is usually too narrow, so it needn't be nearer the real one than the gap without."], "caution": "The crystal's structure or ground state is in some doubt; see the notes after the results.", "structure": {"cell": {"a": 9.578, "b": 5.223, "c": 7.788, "beta": 121.98}, "sites": [["Ag", "2a", 0, 0, 0], ["S", "4i", 0.3963, 0, 0.2027], ["I", "2c", 0, 0, 0.5], ["O", "4i", 0.2772, 0, 0.2635], ["O", "4i", 0.3356, 0, 0.9897], ["O", "8j", 0.0136, 0.2695, 0.2998]], "relaxed_in": "r²SCAN+rVV10", "starting_structure": "a guess, made by putting other elements into another crystal's structure, and relaxing or resizing it with learned potentials"}, "values": {"mean_charges_e": {"Ag": 0.8, "S": 4.0, "I": 1.74, "O": -1.32}, "charges_of_unlike_sites_e": {"O1": -1.38, "O2": -1.37, "O3": -1.26}, "mean_basin_volumes_Å3": {"Ag": 18.0, "S": 3.6, "I": 24.6, "O": 14.4}}, "ground_state": {"method": "r²SCAN+rVV10", "program": "our DFT code", "energy_above_hull_meV_per_atom": 0, "magnetic_order": "none"}, "notes_on_the_results": {"notes": ["The remaining notes are on the crystal's structure and ground state.", "The crystal's relaxation began in space group C2 with 12 atoms in the primitive cell, and ended within 0.03 Å of the higher symmetry of space group C2/m.", "The crystal's strongest bonds, judged by their lengths, formed layers before its relaxation, and now form a three-dimensional network."]}, "run_times": {"this_property": ["Our DFT code, r²SCAN+rVV10 single point with Bader charges (12 atoms, 240 k-points): 7 s on 16 vCPUs (AMD EPYC)."]}}